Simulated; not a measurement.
{"material": "F-43m ZnS(110) on F-43m InAs(110)", "family": "junctions of semiconductors and insulators", "design": {"substrate": "InAs", "film": "ZnS", "fit": 1}, "method": "One abrupt interface between two stoichiometric slabs in vacuum, at 0 K, with the film strained to the substrate. Indices are on the axes of each space group's standard setting. Each crystal was relaxed beforehand in r²SCAN+rVV10 in VASP. The learned potential PET-MAD ranked its faces and endings, and with D3 chose the arrangement, and but for magnetic metals and some other magnets set the film's thinning and inner displacements and each slab's far face, which DFT holds as they are. r²SCAN+rVV10 in our DFT code (PAW, 480 eV, dipole correction) relaxed up to 6 Å on each side of the interface, and the same atoms of each slab alone, for up to three pairs of endings. The values are those of the pair with the highest work of separation less the cost of its two cuts, which is the potential's less what the bare slabs gain in DFT. Band edges are those of the unstrained bulk crystals in HSE06, plus any spin–orbit shift from r²SCAN in VASP, lined up by the atoms' potentials in each slab's middle, and followed to the interface along any field there.", "check_against_measurements": {"summary": "The valence offsets were compared with published measurements on 103 pairs, whatever face was measured, and the conduction offsets on 40, many of them derived from measured gaps. They were 0.91 and 0.93 eV off (root mean square). Half of the valence offsets were within 0.38 eV, but 19 missed by over 1 eV, and the worst by 3.9 eV. Sorted afterwards, those with a face that is said to be made neutral by a partly filled plane, or with a warning of a field, did no better than predicting no change, and those with a gap of over 6 eV were about 1.2 eV off. The work and the dipole are unchecked. About a fifth of the library was added after this comparison: most of its magnets, ordered alloys and semimetals, every crystal of over 24 atoms, and those with Pr, Nd or a noble gas.", "properties": {"valence offset": {"bar": "missed, with a mean error in a change of 0.92 eV, against a bar of 0.35 and 1.76 for predicting no change", "least_change_taken_as_resolved": "0.95 eV"}, "conduction offset": {"bar": "missed, with a mean error in a change of 0.70 eV, against a bar of 0.35 and 1.42 for predicting no change", "least_change_taken_as_resolved": "0.95 eV"}}}, "known_limit": "Our DFT code often warns that a k-mesh, which is shifted off Γ, lacks the crystal's symmetry. For 107 bulk crystals with that warning, the HSE06 gaps were within 0.1 eV of VASP's. Its effect on the slabs is untested.", "warnings": ["Nothing tests how far the two crystals would react in time, or whether this interface could be grown. Other faces, endings or oxygen contents can give very different values."], "caution": "Some of these results are doubtful; see the notes after them.", "substrate": {"formula": "InAs", "space_group": "F-43m", "lattice_lengths_A": [6.088, 6.088, 6.088], "face": "(110)", "cells_in_the_ending": 1, "outer_planes_before_relaxing": "InAs, InAs at 2.2 Å", "on_the_relaxed_bare_face": "each element's outermost atom lies at a depth of 0.0 Å for As and 0.7 Å for In", "hse06_gap_eV": 0.29, "r2scan_rvv10_gap_without_spin_orbit_coupling_eV": 0.12, "spin_orbit_coupling_included": true, "bare_ionisation_energy_eV": 5.13, "bare_electron_affinity_eV": 4.84}, "film": {"formula": "ZnS", "space_group": "F-43m", "lattice_lengths_A": [5.37, 5.37, 5.37], "face": "(110)", "cells_in_the_ending": 1, "outer_planes_before_relaxing": "ZnS, ZnS at 1.9 Å", "on_the_relaxed_bare_face": "each element's outermost atom lies at a depth of 0.0 Å for S and 0.6 Å for Zn", "note": "The lattice lengths are the unstrained crystal's, and the bare levels the strained film's.", "hse06_gap_eV": 3.4, "r2scan_rvv10_gap_without_spin_orbit_coupling_eV": 2.7, "spin_orbit_coupling_included": true, "bare_ionisation_energy_eV": 6.78, "bare_electron_affinity_eV": 3.37}, "fit": "4 cells of ZnS(110) on 3 of InAs(110), with [1-10] along [1-1-2], in 78.6 Å² and 146 atoms; the film is strained by −1.8% and −1.8% in the plane and +1.5% along its normal", "values": {"valence_offset_eV": -1.43, "conduction_offset_eV": 1.69, "work_of_separation_J_per_m2": 0.35, "shortest_distance_across_A": 2.33, "interface_dipole_eV": 0.22, "alignment": "straddling (type I), with the lower conduction edge in InAs and the higher valence edge in InAs"}, "standard_errors": {}, "definitions": {"valence_offset_eV": "The film's valence edge less the substrate's.", "conduction_offset_eV": "The film's conduction edge less the substrate's.", "work_of_separation_J_per_m2": "The energy to part the interface into two relaxed slabs, with the film still strained.", "shortest_distance_across_A": "The shortest distance between an atom of the substrate and one of the film.", "interface_dipole_eV": "How far joining raises the film's levels against the substrate's, from where a common vacuum level puts them."}, "search": ["the learned potential PET-MAD, with D3's dispersion, relaxed 32 placings, and has a work of separation of 0.35 J/m² for this one", "InAs ends, before relaxing and in one cell of its face, in InAs, InAs at 2.2 Å", "ZnS ends, before relaxing and in one cell of its face, in ZnS, ZnS at 1.9 Å"], "other_endings": [], "bonding": "shortest distance across 2.33 Å (S–As, the film's atom first); contacts within 1.17 times their covalent radii and 0.7 Å of both atoms' shortest: S–As 1.3 per nm² at 2.33 Å, Zn–As 2.5 per nm² at 2.44–2.45 Å, Zn–In 1.3 per nm² at 2.55 Å, S–In 2.5 per nm² at 2.59–2.87 Å", "structure": {"cell_A": [[4.305, 6.088, 0.0], [-8.609, 6.088, 0.0], [0.0, 0.0, 56.0]], "symbols": "In As In As In As In As In As In As In As In As In As In As In As In As In As In As In As In As In As In As In As In As In As In As In As In As In As In As In As In As In As In As In As In As In As Zn S Zn S Zn S Zn S Zn S Zn S Zn S Zn S Zn S Zn S Zn S Zn S Zn S Zn S Zn S Zn S Zn S Zn S Zn S Zn S Zn S Zn S Zn S Zn S Zn S Zn S Zn S Zn S Zn S Zn S Zn S Zn S Zn S Zn S Zn S Zn S Zn S Zn S Zn S Zn S", "substrate_atoms": 66, "positions_from_the_learned_potential_A": [[-4.3, 6.52, 8.01], [-2.15, 7.81, 7.28], [-2.14, 9.12, 9.59], [-4.3, 10.64, 9.71], [-4.3, 6.11, 11.87], [-2.15, 7.64, 11.81], [-2.15, 9.13, 13.98], [-4.3, 10.65, 13.98], [-4.3, 6.09, 16.14], [-2.15, 7.61, 16.14], [-2.15, 9.13, 18.29], [-4.3, 4.57, 18.29], [-4.3, 6.09, 20.44], [-2.15, 7.61, 20.44], [-2.15, 9.13, 22.59], [-4.3, 10.65, 22.59], [-4.35, 6.07, 24.75], [-2.19, 7.54, 24.68], [-2.24, 9.04, 26.81], [-4.28, 10.66, 26.81], [-4.27, 5.54, 29.06], [-2.55, 7.6, 28.96], [0.0, 0.43, 8.01], [-6.45, 7.81, 7.28], [-6.45, 9.12, 9.59], [0.01, 4.55, 9.71], [0.0, 0.02, 11.87], [-6.45, 7.64, 11.81], [-6.46, 9.13, 13.98], [0.0, 4.57, 13.98], [-4.3, 12.18, 16.14], [-6.46, 7.61, 16.14], [2.15, 3.04, 18.29], [-4.3, 10.65, 18.29], [0.0, 0.0, 20.44], [-6.46, 7.61, 20.44], [2.15, 3.04, 22.59], [0.0, 4.57, 22.59], [0.03, 0.05, 24.69], [-6.46, 7.68, 24.84], [2.08, 3.26, 26.95], [-0.08, 4.72, 27.0], [-8.48, 6.1, 28.89], [-6.28, 7.51, 28.84], [0.0, 6.52, 8.01], [-2.15, 1.72, 7.28], [-2.14, 3.03, 9.59], [-4.3, 4.55, 9.71], [0.0, 6.11, 11.87], [-2.15, 1.55, 11.81], [-2.15, 3.04, 13.98], [-4.3, 4.57, 13.98], [-0.0, 6.09, 16.14], [2.15, 7.61, 16.14], [-2.15, 3.04, 18.29], [-0.0, 4.57, 18.29], [0.0, 6.09, 20.44], [2.15, 7.61, 20.44], [-2.15, 3.04, 22.59], [-4.3, 4.57, 22.59], [-0.0, 6.08, 24.74], [2.17, 7.59, 24.7], [-2.06, 3.01, 26.83], [-4.31, 4.36, 26.76], [-0.16, 6.62, 28.91], [-1.97, 1.5, 28.98], [3.47, 5.81, 48.14], [-0.64, 1.86, 48.72], [-3.74, 8.63, 46.74], [-3.78, 10.93, 46.62], [3.77, 5.6, 44.69], [1.58, 4.86, 44.74], [-1.6, 2.54, 42.8], [-3.78, 10.93, 42.8], [3.78, 5.59, 40.87], [-0.55, 1.8, 40.87], [-3.76, 8.63, 38.94], [-3.78, 10.93, 38.94], [3.78, 5.59, 37.01], [1.6, 4.85, 37.01], [-3.81, 8.63, 35.1], [-3.78, 10.94, 35.07], [3.91, 5.59, 33.07], [1.74, 4.79, 33.25], [-3.46, 8.62, 30.98], [-3.64, 10.96, 31.12], [-0.84, 8.85, 48.14], [-4.95, 4.91, 48.72], [0.56, 5.58, 46.74], [0.53, 7.89, 46.62], [-0.54, 8.64, 44.69], [-2.72, 7.9, 44.74], [-5.91, 5.59, 42.8], [0.52, 7.89, 42.8], [-0.53, 8.63, 40.87], [-4.86, 4.85, 40.87], [0.55, 5.59, 38.94], [0.52, 7.89, 38.94], [-0.53, 8.63, 37.01], [-2.71, 7.89, 37.01], [0.56, 5.58, 35.12], [0.55, 7.88, 35.14], [-0.67, 8.7, 33.37], [-2.81, 7.91, 33.14], [0.28, 5.81, 31.94], [0.29, 7.99, 31.47], [1.31, 2.76, 48.14], [1.51, 4.91, 48.72], [-5.9, 5.58, 46.74], [-5.93, 7.89, 46.62], [1.62, 2.55, 44.69], [-0.57, 1.82, 44.74], [0.55, 5.59, 42.8], [-5.93, 7.89, 42.8], [1.63, 2.54, 40.87], [1.6, 4.85, 40.87], [-5.91, 5.59, 38.94], [-5.93, 7.89, 38.94], [1.63, 2.54, 37.01], [-0.55, 1.8, 37.01], [-5.92, 5.64, 35.14], [-6.0, 7.92, 35.04], [1.59, 2.51, 33.01], [-0.58, 1.8, 33.03], [-5.67, 5.5, 31.23], [-5.8, 7.94, 31.08], [-2.99, 5.81, 48.14], [-2.79, 7.95, 48.72], [-1.59, 2.54, 46.74], [-1.63, 4.85, 46.62], [-2.69, 5.6, 44.69], [-4.87, 4.86, 44.74], [-3.76, 8.63, 42.8], [-1.63, 4.85, 42.8], [-2.68, 5.59, 40.87], [-2.71, 7.89, 40.87], [-1.6, 2.54, 38.94], [-1.63, 4.85, 38.94], [-2.68, 5.59, 37.01], [-4.86, 4.85, 37.01], [-1.56, 2.53, 35.04], [-1.61, 4.85, 35.06], [-2.65, 5.59, 33.09], [-4.84, 4.88, 33.27], [-1.83, 2.56, 31.16], [-1.58, 4.85, 31.15]], "relaxed_positions_A": [[-4.3, 6.52, 8.01], [-2.15, 7.81, 7.28], [-2.14, 9.12, 9.59], [-4.3, 10.64, 9.71], [-4.3, 6.11, 11.87], [-2.15, 7.64, 11.81], [-2.15, 9.13, 13.98], [-4.3, 10.65, 13.98], [-4.3, 6.09, 16.14], [-2.15, 7.61, 16.14], [-2.15, 9.13, 18.29], [-4.3, 4.57, 18.29], [-4.3, 6.09, 20.44], [-2.15, 7.61, 20.44], [-2.15, 9.13, 22.59], [-4.3, 10.65, 22.59], [-4.35, 6.06, 24.76], [-2.18, 7.54, 24.68], [-2.24, 9.03, 26.82], [-4.27, 10.66, 26.79], [-4.27, 5.53, 29.09], [-2.56, 7.62, 28.98], [0.0, 0.43, 8.01], [-6.45, 7.81, 7.28], [-6.45, 9.12, 9.59], [0.01, 4.55, 9.71], [0.0, 0.02, 11.87], [-6.45, 7.64, 11.81], [-6.46, 9.13, 13.98], [0.0, 4.57, 13.98], [-4.3, 12.18, 16.14], [-6.46, 7.61, 16.14], [2.15, 3.04, 18.29], [-4.3, 10.65, 18.29], [0.0, 0.0, 20.44], [-6.46, 7.61, 20.44], [2.15, 3.04, 22.59], [0.0, 4.57, 22.59], [0.04, 0.05, 24.69], [-6.45, 7.69, 24.84], [2.08, 3.28, 26.95], [-0.07, 4.75, 27.02], [-8.49, 6.09, 28.9], [-6.28, 7.51, 28.84], [0.0, 6.52, 8.01], [-2.15, 1.72, 7.28], [-2.14, 3.03, 9.59], [-4.3, 4.55, 9.71], [0.0, 6.11, 11.87], [-2.15, 1.55, 11.81], [-2.15, 3.04, 13.98], [-4.3, 4.57, 13.98], [0.0, 6.09, 16.14], [2.15, 7.61, 16.14], [-2.15, 3.04, 18.29], [0.0, 4.57, 18.29], [0.0, 6.09, 20.44], [2.15, 7.61, 20.44], [-2.15, 3.04, 22.59], [-4.3, 4.57, 22.59], [-0.0, 6.08, 24.75], [2.17, 7.59, 24.7], [-2.05, 3.02, 26.83], [-4.32, 4.36, 26.76], [-0.17, 6.66, 28.97], [-1.97, 1.5, 28.98], [3.48, 5.81, 48.15], [-0.63, 1.86, 48.73], [-3.73, 8.63, 46.75], [-3.77, 10.93, 46.63], [3.78, 5.6, 44.7], [1.59, 4.86, 44.76], [-1.59, 2.54, 42.81], [-3.77, 10.93, 42.81], [3.79, 5.59, 40.88], [-0.54, 1.8, 40.88], [-3.75, 8.63, 38.95], [-3.77, 10.93, 38.95], [3.79, 5.59, 37.02], [1.61, 4.85, 37.02], [-3.8, 8.63, 35.1], [-3.77, 10.94, 35.08], [3.92, 5.6, 33.08], [1.74, 4.79, 33.26], [-3.48, 8.63, 31.0], [-3.64, 10.97, 31.13], [-0.83, 8.85, 48.15], [-4.94, 4.91, 48.73], [0.57, 5.58, 46.75], [0.54, 7.89, 46.63], [-0.53, 8.64, 44.7], [-2.71, 7.9, 44.76], [-5.9, 5.59, 42.81], [0.53, 7.89, 42.81], [-0.52, 8.63, 40.88], [-4.85, 4.85, 40.88], [0.56, 5.59, 38.95], [0.53, 7.89, 38.95], [-0.52, 8.63, 37.02], [-2.7, 7.89, 37.02], [0.57, 5.58, 35.13], [0.56, 7.87, 35.15], [-0.68, 8.68, 33.38], [-2.82, 7.9, 33.15], [0.29, 5.79, 31.94], [0.3, 7.97, 31.48], [1.32, 2.76, 48.15], [1.52, 4.91, 48.73], [-5.89, 5.58, 46.75], [-5.92, 7.89, 46.63], [1.63, 2.55, 44.7], [-0.56, 1.82, 44.76], [0.56, 5.59, 42.81], [-5.92, 7.89, 42.81], [1.64, 2.54, 40.88], [1.61, 4.85, 40.88], [-5.9, 5.59, 38.95], [-5.92, 7.89, 38.95], [1.64, 2.54, 37.02], [-0.54, 1.8, 37.02], [-5.92, 5.64, 35.15], [-5.99, 7.92, 35.04], [1.59, 2.5, 33.02], [-0.57, 1.8, 33.04], [-5.65, 5.47, 31.23], [-5.81, 7.95, 31.07], [-2.98, 5.81, 48.15], [-2.78, 7.95, 48.73], [-1.58, 2.54, 46.75], [-1.62, 4.85, 46.63], [-2.68, 5.6, 44.7], [-4.86, 4.86, 44.76], [-3.75, 8.63, 42.81], [-1.62, 4.85, 42.81], [-2.67, 5.59, 40.88], [-2.7, 7.89, 40.88], [-1.59, 2.54, 38.95], [-1.62, 4.85, 38.95], [-2.67, 5.59, 37.02], [-4.85, 4.85, 37.02], [-1.55, 2.54, 35.05], [-1.61, 4.85, 35.07], [-2.65, 5.59, 33.09], [-4.83, 4.87, 33.29], [-1.82, 2.57, 31.18], [-1.58, 4.86, 31.14]], "largest_force_eV_per_A": 0.034}, "notes_on_the_results": {"warnings": ["r²SCAN all but closes InAs's gap, so its edges are less sure."]}, "run_times": ["structure search with the learned potential PET-MAD and D3 (146 atoms): 181 s on 16 vCPUs (AMD EPYC).", "r²SCAN+rVV10 potentials and edges of a bulk crystal in our DFT code, 2 runs (2 atoms): 4 s each on 16 vCPUs (AMD EPYC).", "HSE06 band edges of a bulk crystal in our DFT code, 2 runs (2 atoms): 6 to 9 s each on 16 vCPUs (AMD EPYC, Intel Xeon).", "r²SCAN+rVV10 relaxation of a slab in our DFT code, 3 runs (66 to 146 atoms): 30 to 159 s each on 16 vCPUs (AMD EPYC).", "r²SCAN+rVV10 single point of a slab in our DFT code, 3 runs (66 to 146 atoms): 31 to 177 s each on 16 vCPUs (AMD EPYC)."]}